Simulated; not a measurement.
{"reaction": "ReCl5 + Al(CH3)3 → Re(CH3)Cl4 + Al(CH3)2Cl", "what": "Exchange of ligands in the gas: Cl on Re changes places with CH3 on the Al of Al(CH3)3.", "about": "One reaction of two uncharged molecules in the gas. The first is a precursor for atomic layer or chemical vapour deposition, a fragment of one or the product of its earlier exchanges, and the other a co-reactant, etchant, by-product or radical that it may meet. Such reactions run where doses overlap, and are only analogues of those on a surface. The reaction was listed by rule, so the same pair may react faster in another way, and its molecules may never have been made. Each is taken as a monomer, though some, such as BH3 and many of Al's, dimerise. Formulas show which atoms are joined, and no multiple bonds.", "method": {"program": "PySCF 2.15.1, in Gaussian basis sets with density fitting. Elements beyond Kr have scalar-relativistic core potentials, and lighter ones no relativity.", "search": "The learned potential OrbMol-v2 searched each molecule's shapes, conformers and spins. It sought the path from random guesses with the bonds half made, and by drawing the free molecules together, and followed each saddle down on both sides. Isomers of one complex are taken to interconvert freely.", "structures": "The lowest few forms of each molecule and the lowest path's saddles were relaxed in ωB97X-D3(BJ), in def2-TZVP with def2-SVP on C and H. So were that path's intermediates, and the reactants' complex and the deepest one where the potential binds them by over 34 kJ/mol, in one whole spin. That functional also gave the harmonic vibrations (by finite differences), the dipoles, the Mayer bond orders and the Hirshfeld charges, whose free atoms are spherical, spin-restricted Hartree–Fock ones. A structure that is marked as repeated is ωB97X-V's instead, as are its vibrations.", "energies": "Single points on those structures in def2-TZVPD, with no counterpoise correction. ωB97M-V is the main method, and each molecule has the spin that is lowest in it. Open shells are unrestricted, and so is a singlet saddle, pair's complex or molecule with a partly filled d shell, where ωB97X-D3(BJ) finds that lower. Those states were tested for stability only in that functional, from which the others start. The d⁰ molecules of Cr, Ru and Os were tested too, unless a doubt says otherwise, but are taken as open shells only where all four functionals prefer that by 8 kJ/mol or more, since exact exchange favours it. Other singlet molecules are restricted and untested. r²SCAN has no exact exchange, and usually puts barriers too low. Spin–orbit coupling is left out, but for the levels of free O, OH and halogen atoms, which are from separate first-order PBE0 runs in our DFT code.", "CCSD(T)": "On restricted Hartree–Fock orbitals with a frozen core, in def2-TZVPP, plus MP2's change on going to def2-QZVPP. It isn't extrapolated to a complete basis. Transition metals' outer s and p shells, and the d shells of Ga to Br and In to I, are correlated in these valence bases with no counterpoise correction, which overbinds their saddles and complexes (by up to 26 kJ/mol, or 39%, in a few tests in MP2).", "thermal_terms": "Ideal gases at 1 bar, of rigid rotors with unscaled harmonic vibrations, each in one conformer. The entropy of modes under about 100 cm⁻¹ is damped by Grimme's formula. All the methods share these terms.", "rates": "Transition-state theory from the free reactants over each saddle, with Eckart's tunnelling. That is in series with their meeting, as hard spheres 5 Å across, and with the products' parting, by detailed balance with such a meeting (or for a single product, with its falling apart at kT/h). They're forward rates, in the limit of high pressure, with any complex in a steady state. An error of 10 kJ/mol changes one eightfold at 300 °C. The shared entropies' error can be tenfold too, and isn't in the spread."}, "known_errors": ["Against measurements on small molecules, ωB97M-V missed three of our five marks. Its reaction enthalpies are off by 7 kJ/mol on average (8%) in 27 cases with no transition metal, which passed, and by 20 (24%) in 14 with one, which missed. Its 16 rates of abstraction are off threefold on average, which passed. Its 12 other rates are off twentyfold, and their changes between like cases by 106%, which missed. The worst are its only two of transition metals: Ti(NMe2)4 with NH3 is ten million times too slow, for no known reason, and Fe(CO)4 with H2, which changes spin, 20,000 times too fast. Its 20 activation energies are off by 7 kJ/mol (42%), which missed. In that order CCSD(T), which lacks that Ti case, is off by 6%, 16%, elevenfold, eightfold and 21%. Four more cases have no calculated rate. Nearly all the rates are of silanes and germanes, and none is of Mo, W, Ru, Rh or Ir, nor of an exchange between centres, a silylation, an addition to an oxo or a transfer of O.", "In 47 random cases with a rate, most of them small, a separate search from other random starts gave one over ten times higher in 1 (2%), by 300,000 times, and over ten times lower in 2.", "DFT refines only the potential's lowest saddle for a stage, unless that fails. "], "molecules": {"ReCl5": {"spin": "triplet", "other_spins_over_it_kJ_mol": {"singlet, as one determinant that mixes spins (⟨S²⟩ is 1.00 in ωB97M-V), so the pure spin's gap can be twice this": {"ωB97M-V": 32.3, "PW6B95-D3(BJ)": 27.5, "PBE0-D3(BJ)": 29.9, "r²SCAN-D4": 32.7}}, "reacting_bonds": ["Re–Cl 2.29 Å, order 1.04"], "charges_e": ["Re +0.46"], "dipole_D": 0.01, "symmetry_number": 6}, "Al(CH3)3": {"spin": "singlet", "reacting_bonds": ["Al–C 1.96 Å, order 1.05"], "dipole_D": 0.01, "symmetry_number": 6}, "Re(CH3)Cl4": {"spin": "triplet", "other_spins_over_it_kJ_mol": {"singlet, as one determinant that mixes spins (⟨S²⟩ is 1.00 in ωB97M-V), so the pure spin's gap can be twice this": {"ωB97M-V": 33.0, "PW6B95-D3(BJ)": 28.7, "PBE0-D3(BJ)": 31.0, "r²SCAN-D4": 34.0}}, "reacting_bonds": ["Re–C 2.05 Å, order 1.10"], "charges_e": ["Re +0.47"], "dipole_D": 1.85, "symmetry_number": 1}, "Al(CH3)2Cl": {"spin": "singlet", "reacting_bonds": ["Al–Cl 2.11 Å, order 1.14"], "charges_e": ["Al +0.58"], "dipole_D": 2.18, "symmetry_number": 2}}, "reaction_enthalpy_at_298_K_kJ_mol": {"ωB97M-V": -118.1, "PW6B95-D3(BJ)": -109.9, "PBE0-D3(BJ)": -111.5, "r²SCAN-D4": -108.5, "CCSD(T)": -117.0, "range": "9.6 kJ/mol, 8% of their mean size", "signs": "agree"}, "of_which_zero_point_kJ_mol": 3.5, "reaction_entropy_at_298_K_J_mol_K": 19.9, "ωB97M-V_reaction_free_energy_at_1_bar_kJ_mol": {"100 °C": -125.8, "200 °C": -128.2, "300 °C": -130.5, "400 °C": -132.9}, "paths": [{"whole_spin": "triplet", "tries": 128, "path": "The lowest that one search found. A lower one may exist.", "another_search": "Those tries were in two searches, of which the other gave a fall through the same pass as a saddle here, and so only a ceiling on this rate.", "stages": [{"repeated": "So it was repeated in ωB97X-V, which gave any structure and vibrations here. ", "saddle_between": "the reactants' complex and the products' complex, by descents in DFT", "imaginary_mode_cm-1": "85i", "enthalpy_over_the_free_reactants_at_298_K_kJ_mol": {"ωB97M-V": -30.8, "PW6B95-D3(BJ)": -35.9, "PBE0-D3(BJ)": -32.3, "r²SCAN-D4": -33.1, "range": "5.1 kJ/mol, 15% of their mean size", "signs": "agree"}, "of_which_zero_point_kJ_mol": 3.6, "entropy_at_298_K_J_mol_K": -174.6, "parting": ["Re–Cl 2.37 Å, order 0.80", "Al–C 2.00 Å, order 0.94"], "forming": ["Re–C 3.38 Å, order 0.13", "Al–Cl 2.58 Å, order 0.29"], "charge_on_the_first_reactants_atoms_e": 0.25, "spin_on_them": 1.98, "structure_Å": "Re 0.00 0.00 0.00; Cl 0.71 0.98 1.93; Cl -0.35 -1.90 1.08; Cl 1.59 1.06 -1.12; Cl -0.57 -1.12 -2.01; Cl -1.85 1.15 -0.08; Al 1.57 -2.55 -2.22; C 2.49 -2.24 -0.47; H 2.25 -3.05 0.25; H 3.56 -2.34 -0.72; H 2.45 -1.30 0.11; C 0.67 -4.29 -2.38; H 0.04 -4.35 -3.28; H 0.04 -4.52 -1.51; H 1.42 -5.10 -2.46; C 2.32 -1.65 -3.79; H 2.59 -0.59 -3.60; H 3.25 -2.16 -4.10; H 1.64 -1.67 -4.65"}], "lowest_complexes_found": [{"what": "the products' complex", "enthalpy_over_the_free_reactants_at_298_K_kJ_mol": {"ωB97M-V": -197.9, "PW6B95-D3(BJ)": -189.2, "PBE0-D3(BJ)": -186.6, "r²SCAN-D4": -183.3, "range": "14.6 kJ/mol, 8% of their mean size", "signs": "agree"}, "entropy_at_298_K_J_mol_K": -177.9, "parting": ["Re–Cl 2.55 Å, order 0.52", "Al–C 3.62 Å, order 0.00"], "forming": ["Re–C 2.09 Å, order 1.11", "Al–Cl 2.28 Å, order 0.65"], "other_bonds_between_the_two": ["Cl–Al 2.32 Å, order 0.59"], "charge_on_the_first_reactants_atoms_e": -0.03, "spin_on_them": 2.0}, {"what": "an intermediate with both the old and the new bonds, off the path that was found", "enthalpy_over_the_free_reactants_at_298_K_kJ_mol": {"ωB97M-V": -104.4, "PW6B95-D3(BJ)": -101.7, "PBE0-D3(BJ)": -100.4, "r²SCAN-D4": -99.2, "range": "5.2 kJ/mol, 5% of their mean size", "signs": "agree"}, "entropy_at_298_K_J_mol_K": -180.0, "parting": ["Re–Cl 2.47 Å, order 0.54", "Al–C 2.23 Å, order 0.40"], "forming": ["Re–C 2.26 Å, order 0.77", "Al–Cl 2.25 Å, order 0.68"], "charge_on_the_first_reactants_atoms_e": -0.04, "spin_on_them": 1.95}, {"what": "the reactants' complex", "enthalpy_over_the_free_reactants_at_298_K_kJ_mol": {"ωB97M-V": -34.9, "PW6B95-D3(BJ)": -37.9, "PBE0-D3(BJ)": -36.2, "r²SCAN-D4": -34.7, "range": "3.2 kJ/mol, 9% of their mean size", "signs": "agree"}, "entropy_at_298_K_J_mol_K": -147.5, "parting": ["Re–Cl 2.35 Å, order 0.82", "Al–C 1.97 Å, order 1.03"], "forming": ["Re–C 3.99 Å, order 0.00", "Al–Cl 2.57 Å, order 0.27"], "charge_on_the_first_reactants_atoms_e": 0.3, "spin_on_them": 1.98}]}], "rates": {"°C": [100, 200, 300, 400], "log10_rate_constant_cm3_per_molecule_and_s": {"ωB97M-V": [-11.2, -11.9, -12.3, -12.6], "PW6B95-D3(BJ)": [-10.6, -11.4, -11.9, -12.2], "PBE0-D3(BJ)": [-11.0, -11.8, -12.2, -12.5], "r²SCAN-D4": [-10.9, -11.7, -12.1, -12.4], "range": [0.6, 0.5, 0.4, 0.4]}, "ωB97M-V_log10_chance_per_collision": [-1.7, -2.4, -2.9, -3.2], "ωB97M-V_limited_at_300_°C_by": "a saddle", "ωB97M-V_tunnelling_factor_at_the_highest_saddle": [1.0, 1.0, 1.0, 1.0]}, "doubts": ["An open 5d shell has strong spin–orbit coupling, which is left out, and can move these energies by tens of kJ/mol.", "Some of these results are doubtful; see the notes after them."], "notes_on_the_results": {"doubts": ["Only one of the two searches found the lowest saddle on the potential, which isn't the one here, and it found no other near it. So this pair's saddles are easily missed, and a far lower one may exist.", "Its highest saddle lies below the free reactants in electronic energy, where transition-state theory overstates the rate. No barrier was sought on the way into the complex before it."]}, "run_times": ["search over shapes, conformers and spins, with the learned potential OrbMol-v2, 4 runs (6 to 13 atoms): 26 to 41 s each on 4 vCPUs (AMD EPYC).", "ωB97X-D3(BJ) relaxations and vibrations, and single points in four functionals, in PySCF (6 atoms): 3,505 s on 16 vCPUs (AMD EPYC).", "ωB97X-D3(BJ) relaxations and vibrations, and single points in four functionals, in PySCF, 2 runs (10 to 13 atoms): 141 to 320 s each on 4 vCPUs (AMD EPYC).", "ωB97X-D3(BJ) relaxations and vibrations, and single points in four functionals, in PySCF (9 atoms): 1,558 s on 8 vCPUs (AMD EPYC).", "search for a reaction's path, with the learned potential OrbMol-v2, 2 runs (19 atoms): 375 to 508 s each on 16 vCPUs (AMD EPYC, Intel Xeon).", "ωB97X-D3(BJ) saddle search and vibrations, and single points in four functionals, in PySCF, 3 runs (19 atoms): 3,672 to 31,952 s each on 16 vCPUs (AMD EPYC, Intel Xeon).", "ωB97X-V saddle search and vibrations, and single points in four functionals, in PySCF, 2 runs (19 atoms): 7,397 to 52,850 s each on 32 vCPUs (AMD EPYC).", "ωB97X-D3(BJ) relaxation of a complex, its vibrations, and single points in four functionals, in PySCF, 6 runs (19 atoms): 3,507 to 7,025 s each on 16 vCPUs (AMD EPYC, Intel Xeon).", "ωB97X-D3(BJ) single points along a path, and a saddle search from its top, in PySCF (19 atoms): 6,920 s on 16 vCPUs (AMD EPYC).", "ωB97X-V single points along a path, in PySCF (19 atoms): 3,128 s on 32 vCPUs (AMD EPYC).", "CCSD(T) in a triple-zeta basis, and MP2 in that and a quadruple-zeta one, in PySCF, 2 runs (6 to 9 atoms): 4,475 to 7,807 s each on 16 vCPUs (AMD EPYC).", "CCSD(T) in a triple-zeta basis, and MP2 in that and a quadruple-zeta one, in PySCF, 2 runs (10 to 13 atoms): 167 to 398 s each on 8 vCPUs (AMD EPYC)."]}